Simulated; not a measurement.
{"formula": "LaSbSe", "space_group": "P4/nmm", "property": "electron–phonon coupling and superconductivity", "method": {"name": "An attempt at harmonic phonons and their coupling to the electrons by linear response in r²SCAN, without spin–orbit coupling", "program": "dft", "known_error": "In our tests on 39 superconductors it gave 0.3 to 5.5 times the measured transition temperature, and typically 1.3 times, on 20 its λ was typically 1.5 times the value inferred from experiment, and a few metals that hardly superconduct, or don't, got transitions of up to 12 K."}, "notes": ["The run wasn't on the structure given, but on the one to which it relaxes again in r²SCAN without dispersion forces."], "structure": {"origin_choice": 2, "cell": {"a": 4.251, "c": 9.255}, "sites": [["La", "2c", 0.25, 0.25, 0.2973], ["Sb", "2a", 0.75, 0.25, 0], ["Se", "2c", 0.25, 0.25, 0.6293]], "relaxed_in": "r²SCAN+rVV10", "starting_structure": "a guess, made by putting other elements into another crystal's structure, and relaxing or resizing it with learned potentials"}, "values": {"electron_phonon_coupling_lambda": null, "superconducting_temperature_K": null}, "ground_state": {"method": "r²SCAN+rVV10", "program": "dft", "energy_above_hull_meV_per_atom": 0, "magnetic_order": "none"}, "notes_on_the_results": {"notes": ["No value is given. On its mesh of k-points, and without spin–orbit coupling, r²SCAN gives it a gap of about 0.7 eV, so the linear response wasn't started. The crystal may be a semiconductor, or a semimetal whose small pockets that mesh misses."]}, "run_times": {"this_property": ["r²SCAN single point, 3 runs (6 atoms): from 6 s (216 k-points) to 8 s (64 k-points) on 4 vCPUs (Intel Xeon), summing to 21 s.", "r²SCAN relaxation, 2 runs (6 atoms): 13 s (216 k-points, 5 steps) and 15 s (100 k-points, 6 steps) on 4 vCPUs (Intel Xeon).", "Together these used 3.3 vCPU-minutes."]}}